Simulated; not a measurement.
{"series": "Crystals of C and Ta", "what_changes": "the composition, and with it the structure", "about": "These values are gathered from the members' own records, and the series may have further members that aren't given here. A pair of members is compared in the methods that have both. The methods disagree on it if two put it in opposite orders, each by more than any stated margin, and it's otherwise too close to tell if one is within that margin. Signs are counted likewise. A percentage is null where the mean size is within the margin. Agreement between methods doesn't show that they're right.", "quantities": [{"quantity": "the static energy of formation from the elements, in eV an atom", "methods_and_checks": ["Plane-wave PAW DFT, with no Hubbard U or spin–orbit coupling. rev-vdW-DF2 made the structures, and the other functionals are single points on those. Each energy had a search for lower electronic states, and is extrapolated to no smearing. optB88-vdW is close kin to rev-vdW-DF2, so their agreement shows little, and RPBE has no dispersion, which leaves layered and molecular crystals strained or unbound. C is counted from graphite. This sort of solid hasn't been checked against measurements here."], "members": [{"member": "TaC in Fm-3m (225)", "rev-vdW-DF2": -0.664, "r²SCAN+rVV10": -0.716, "optB88-vdW": -0.647, "RPBE": -0.571}, {"member": "Ta2C in P-3m1 (164)", "rev-vdW-DF2": -0.641, "r²SCAN+rVV10": -0.71, "optB88-vdW": -0.622, "RPBE": -0.609}], "agreement": {"margin": 0.01, "all methods": {"on_each_member's_sign": {"agree": 2, "disagree": 0}, "on_each_pair's_order": {"agree": 0, "disagree": 1}}, "r²SCAN+rVV10 against rev-vdW-DF2": {"on_each_member's_sign": {"agree": 2, "disagree": 0}, "on_each_pair's_order": {"agree": 0, "disagree": 0, "too_close_to_tell": 1}, "mean_difference": -0.0605, "mean_absolute_difference_as_percent_of_the_mean_size": 9.3, "mean_absolute_difference_in_changes_between_members_as_percent_of_their_mean_size": 73.9}, "optB88-vdW against rev-vdW-DF2": {"on_each_member's_sign": {"agree": 2, "disagree": 0}, "on_each_pair's_order": {"agree": 1, "disagree": 0}, "mean_difference": 0.018, "mean_absolute_difference_as_percent_of_the_mean_size": 2.8, "mean_absolute_difference_in_changes_between_members_as_percent_of_their_mean_size": 8.7}, "RPBE against rev-vdW-DF2": {"on_each_member's_sign": {"agree": 2, "disagree": 0}, "on_each_pair's_order": {"agree": 0, "disagree": 1}, "mean_difference": 0.0625, "mean_absolute_difference_as_percent_of_the_mean_size": 9.6, "mean_absolute_difference_in_changes_between_members_as_percent_of_their_mean_size": 265.2}}}]}